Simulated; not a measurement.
{"property": "how strain changes a point defect's energies", "host": "α-Al2O3", "formula": "Al2O3", "defect": "Ga on a site of Al paired with La on a site of Al", "symbol": "Ga_Al–La_Al", "method": "Plane-wave PAW DFT, in a supercell of 190 sites with one k-point away from Γ, Gaussian smearing of 0.01 eV and no symmetry, at 0 K and without vibrations, dispersion or spin–orbit coupling. Each charge starts from its own lowest site, structure and spin, which a search of many sites, rebonded shapes and random moves had found in r²SCAN and HSE06, without strain and with an older build. HSE06 relaxed the atoms to 0.005 eV/Å without strain, and to 0.01 at each strain of the series. DD-r²SCAN and r²SCAN each moved the atoms again, without strain. Each method has its own lattice and elastic constants, and its cutoff's middle is 510 eV in HSE06, 570 eV in DD-r²SCAN and 570 eV in r²SCAN. DD-r²SCAN is a dielectric-dependent global hybrid on r²SCAN, whose 32.2% of exact exchange is the inverse of r²SCAN's optical permittivity. G₀W₀ gives only the slope of the host's gap, on r²SCAN's orbitals and lattice and among 4×4×4 k-points. Each relaxed cell was searched for lower electronic states, with an open shell's net spin held. A strained one starts from the unstrained structure and magnetic order, so another form may come lower under strain. Dipoles come from the stress less the perfect supercell's, averaged over the defect's own symmetry. Charged formation energies have Kumagai and Oba's correction, with r²SCAN's static permittivity and its slope in the strain. Their dipoles take the band edge's own slope, in place of the program's estimated offset.", "known_error": "Against measurements, and as a share of their mean size, HSE06 missed the volumes of 12 dopants in Si, Ge, GaAs and diamond by 20% on average, the pressure shifts of 16 levels in Si, Ge, GaAs and InP by 19%, and the traceless dipoles of 6 defects in Si and diamond by 26%, with every clear sign right. Most of those levels' shifts are largely the band's own. No other host was checked, and so no oxide or nitride.", "definitions": "Strain and stress are positive in tension. The conventional cell's a lies along x and its b in the plane of x and y, and tensors are listed as xx, yy, zz, yz, xz and xy. The elastic dipole is minus the formation energy's slope in the strain, with the atoms' chemical potentials fixed. The relaxation volume is that energy's slope in the pressure, where 1 Å³ is 6.24 meV/GPa. It's the crystal's change of volume at a fixed number of sites. An atom's listed neighbours are only its nearest, and may leave out bonds that are over about a tenth longer. A charged defect's values depend on where its electrons go, and have the Fermi level tied to the valence band's top unless they name the conduction band. Where a strain splits either edge, dipoles and slopes take its mean, while the series takes the highest valence state and the lowest conduction one. Under biaxial strain the crystal is a film on the named plane with a free face, and under uniaxial stress a bar along the named direction with free sides, both by linear elasticity. Slopes are for the printed orientation under each equivalent plane or direction. The series takes at each sign the one that lowers the energy most, as if the defect could turn. Each charge is oriented and turned by itself, so the difference of two charges' printed slopes needn't be a level's. The values hold only for the printed form and its copies under the host's symmetry. Any form on an unlike site or along an unlike bond wasn't strained, though it can lie close in energy and have slopes of the other sign.", "notes": ["By the search it can also take the charge +2, at which it wasn't strained.", "All the methods share a supercell and k-point that needn't have the host's symmetry. Where an unpaired electron has nearly equal orbitals to choose from, that can pick one or turn the dipole.", "At a biaxial strain of -2% in HSE06, the charge -2 may have changed its form, as an atom moved 0.78 Å and its energy is 52 meV lower than the stresses account for.", "At a biaxial strain of -1% in HSE06, the charge -2 may have changed its form, as an atom moved 0.37 Å and its energy is 28 meV higher than the stresses account for."], "host_crystal": {"space_group": "R-3c", "a_b_c_Å": {"HSE06": [4.753, 4.753, 12.98], "DD-r²SCAN": [4.719, 4.719, 12.89], "r²SCAN": [4.759, 4.759, 12.996]}, "volume_per_atom_Å3": {"HSE06": 8.46, "DD-r²SCAN": 8.29, "r²SCAN": 8.5}, "bulk_modulus_GPa": {"HSE06": 258, "DD-r²SCAN": 277, "r²SCAN": 255}, "elastic_constants_in_HSE06_GPa": {"C11": 500, "C12": 166, "C13": 121, "C14": 21, "C24": -21, "C33": 503, "C44": 150, "C56": 21, "C66": 167}, "band_gap_eV": {"HSE06": 8.17, "DD-r²SCAN": 10.51, "r²SCAN": 7.15}, "gap_under_pressure_meV_per_GPa": {"HSE06": 51.3, "DD-r²SCAN": 50.2, "r²SCAN": 49.6, "G₀W₀": 56.8}, "dipole_to_add_per_unit_charge_for_the_conduction_band_in_HSE06_eV": [17.6, 17.6, 5.3, 0.0, 0.0, 0.0]}, "states": [{"charge": 1, "net_spin_μB": 1, "structure_in_HSE06": {"point_group_within_0.04_Å": "1", "in_words": "One La has 3 O at 2.14 to 2.22 Å, 3 O at 2.44 to 2.49 Å, 3 O at 2.80 to 2.93 Å and 4 Al at 2.99 to 3.09 Å, and lies 0.55 Å from a site of Al, which in the perfect crystal has 6 neighbours at a mean 1.91 Å. One Ga has 4 O at 1.82 to 1.94 Å and 1 O at 2.11 Å, and lies 0.22 Å from a site of Al, which in the perfect crystal has 6 neighbours at a mean 1.91 Å. The host's other largest moves are O by 0.64 Å, O by 0.42 Å and O by 0.41 Å. The largest moments, in μB, are 0.53 on O and 0.29 on O.", "nearest_atoms_Å": ["La -1.18 0.64 -0.92", "Ga 1.18 -0.64 0.92", "O 2.88 -0.78 1.55", "O 0.33 0.91 1.48", "O 0.21 -2.11 1.63", "O 0.07 -1.17 -0.58", "O 1.85 0.61 -0.64", "O -3.29 0.62 -0.61", "O -0.29 2.56 -0.60", "O 2.00 -2.04 -0.79", "O -2.03 -0.60 -2.84", "O 0.31 0.65 -2.86", "O -1.95 2.05 -2.83", "O -1.92 -0.72 1.41", "O -2.13 2.07 1.45", "Al -1.24 -2.21 0.28", "Al 1.23 -0.71 -2.07", "Al -3.68 -0.68 -2.00", "Al -1.22 3.52 -1.99"]}, "Bader_charges_and_volumes_in_HSE06": "La +2.12 e and 14.7 Å³; Ga +2.02 e and 6.9 Å³; the perfect host's Al +2.59 e and 3.1 Å³; the perfect host's O -1.72 e and 12.0 Å³", "elastic_dipole_eV": {"HSE06": [33.9, 38.3, 31.5, 1.1, 0.0, 2.2], "DD-r²SCAN": [36.8, 41.5, 33.8, 1.2, 0.3, 2.4], "r²SCAN": [34.2, 37.0, 29.4, 0.9, -0.8, 0.5]}, "relaxation_volume_Å3": {"HSE06": 21.4, "DD-r²SCAN": 21.6, "r²SCAN": 21.0}, "relaxation_volume_with_the_Fermi_level_at_the_conduction_band_Å3": {"HSE06": 29.6, "DD-r²SCAN": 29.6, "r²SCAN": 28.9}, "slopes_of_the_formation_energy": {"meV_per_%_of_biaxial_strain": {"(0 0 1)": {"HSE06": -570, "DD-r²SCAN": -621, "r²SCAN": -573}}, "meV_per_%_of_strain_under_uniaxial_stress": {"[1 0 0]": {"HSE06": -169, "DD-r²SCAN": -186, "r²SCAN": -183}, "[0 1 0]": {"HSE06": -190, "DD-r²SCAN": -209, "r²SCAN": -205}, "[1 1 0]": {"HSE06": -240, "DD-r²SCAN": -262, "r²SCAN": -219}}}}, {"charge": 0, "net_spin_μB": 0, "structure_in_HSE06": {"point_group_within_0.1_Å": "1", "in_words": "One Ga has 6 O at 1.87 to 2.06 Å, and lies on a site of Al, which in the perfect crystal has 6 neighbours at a mean 1.91 Å. One La has 3 O at 2.14 Å, 3 O at 2.45 to 2.49 Å, 3 O at 2.84 Å and 5 Al at 3.02 to 3.10 Å, and lies 0.55 Å from a site of Al, which in the perfect crystal has 6 neighbours at a mean 1.91 Å. The host's other largest moves are O by 0.47 Å, O by 0.47 Å and O by 0.47 Å.", "nearest_atoms_Å": ["Ga 0.00 -1.37 -1.33", "La 0.00 1.37 1.33", "O -0.85 0.13 -0.60", "O -0.95 -2.81 -0.52", "O 1.74 -1.53 -0.56", "O 0.76 -2.65 -2.74", "O 0.72 -0.09 -2.74", "O -1.49 -1.41 -2.76", "O -2.11 1.27 1.64", "O 0.98 3.25 1.63", "O 1.15 -0.41 1.63", "O -0.71 2.74 -0.62", "O 1.54 1.31 -0.61", "O -0.88 2.71 3.67", "O 1.61 1.46 3.67", "O -0.72 -0.07 3.67", "Al 0.03 4.19 0.24", "Al -2.47 -0.02 0.26", "Al 2.46 -0.05 0.26", "Al -2.48 2.81 2.49"]}, "Bader_charges_and_volumes_in_HSE06": "Ga +2.04 e and 6.7 Å³; La +2.10 e and 14.6 Å³", "elastic_dipole_eV": {"HSE06": [40.2, 39.7, 22.0, -0.3, 0.0, -0.1], "DD-r²SCAN": [42.9, 42.4, 23.4, -0.3, 0.0, -0.1], "r²SCAN": [40.4, 39.9, 22.1, -0.3, 0.0, -0.1]}, "relaxation_volume_Å3": {"HSE06": 20.9, "DD-r²SCAN": 20.7, "r²SCAN": 21.2}, "slopes_of_the_formation_energy": {"meV_per_%_of_biaxial_strain": {"(0 0 1)": {"HSE06": -693, "DD-r²SCAN": -740, "r²SCAN": -698}}, "meV_per_%_of_strain_under_uniaxial_stress": {"[1 0 0]": {"HSE06": -247, "DD-r²SCAN": -265, "r²SCAN": -250}, "[0 1 0]": {"HSE06": -242, "DD-r²SCAN": -260, "r²SCAN": -245}, "[1 1 0]": {"HSE06": -241, "DD-r²SCAN": -259, "r²SCAN": -244}}}}, {"charge": -2, "net_spin_μB": 0, "structure_in_HSE06": {"point_group_within_0.1_Å": "1", "in_words": "One La has 3 O at 2.10 to 2.17 Å, 3 O at 2.48 to 2.57 Å, 2 O at 2.74 to 2.77 Å, 2 O at 2.92 to 2.99 Å and 2 Al at 2.95 to 3.02 Å, and lies 0.64 Å from a site of Al, which in the perfect crystal has 6 neighbours at a mean 1.91 Å. One Ga has 3 O at 2.06 to 2.23 Å and 1 O at 2.44 Å, and lies 0.45 Å from a site of Al, which in the perfect crystal has 6 neighbours at a mean 1.91 Å. The host's other largest moves are O by 0.61 Å, O by 0.51 Å, O by 0.49 Å and O by 0.45 Å.", "nearest_atoms_Å": ["La -1.14 0.68 -0.99", "Ga 1.14 -0.68 0.99", "O 3.16 -0.77 1.39", "O -0.21 -1.20 -0.97", "O 0.01 -2.40 1.43", "O -0.28 2.66 -0.78", "O -3.30 0.64 -0.76", "O 0.17 1.30 1.33", "O 1.84 0.74 -0.91", "O 0.30 0.67 -3.02", "O -2.05 -0.57 -3.02", "O -1.96 2.08 -2.99", "O -1.96 -0.69 1.27", "O -2.21 2.14 1.31", "Al 1.22 -0.72 -2.05", "Al 1.25 2.18 0.07"]}, "Bader_charges_and_volumes_in_HSE06": "La +2.08 e and 14.8 Å³; Ga +0.85 e and 12.5 Å³", "elastic_dipole_eV": {"HSE06": [64.2, 72.4, 21.9, 2.3, -2.7, 1.8], "DD-r²SCAN": [66.7, 77.8, 23.4, 3.0, -3.3, 1.9], "r²SCAN": [62.9, 72.5, 21.9, 3.0, -3.0, 2.0]}, "relaxation_volume_Å3": {"HSE06": 32.2, "DD-r²SCAN": 31.8, "r²SCAN": 32.3}, "relaxation_volume_with_the_Fermi_level_at_the_conduction_band_Å3": {"HSE06": 15.8, "DD-r²SCAN": 15.7, "r²SCAN": 16.4}, "slopes_of_the_formation_energy": {"meV_per_%_of_biaxial_strain": {"(0 0 1)": {"HSE06": -1260, "DD-r²SCAN": -1332, "r²SCAN": -1251}}, "meV_per_%_of_strain_under_uniaxial_stress": {"[1 0 0]": {"HSE06": -384, "DD-r²SCAN": -393, "r²SCAN": -373}, "[0 1 0]": {"HSE06": -446, "DD-r²SCAN": -482, "r²SCAN": -447}, "[1 1 0]": {"HSE06": -495, "DD-r²SCAN": -535, "r²SCAN": -503}}}}], "levels": [{"transition": "(+1/0)", "notes": ["These charges' lowest forms are different centres, on unlike sites, along unlike axes or with their parts exchanged. So this level and its shifts hold only if the defect can move from one to the other."], "above_the_valence_band_eV": {"HSE06": 0.84, "DD-r²SCAN": 1.8, "r²SCAN": 0.31}, "growth_of_its_distance_from_the_valence_band_meV_per_GPa": {"HSE06": -3, "DD-r²SCAN": -5, "r²SCAN": 1}, "growth_of_its_distance_from_the_conduction_band_meV_per_GPa": {"HSE06": 55, "DD-r²SCAN": 55, "r²SCAN": 48}}, {"transition": "(0/-2)", "notes": ["These charges' lowest forms are different centres, on unlike sites, along unlike axes or with their parts exchanged. So this level and its shifts hold only if the defect can move from one to the other."], "above_the_valence_band_eV": {"HSE06": 7.34, "DD-r²SCAN": 8.8, "r²SCAN": 6.5}, "growth_of_its_distance_from_the_valence_band_meV_per_GPa": {"HSE06": 35, "DD-r²SCAN": 34, "r²SCAN": 35}, "growth_of_its_distance_from_the_conduction_band_meV_per_GPa": {"HSE06": 16, "DD-r²SCAN": 16, "r²SCAN": 15}}], "agreement_of_the_methods": "Each of the defect's volumes and slopes has 3 methods. Of the 21 that aren't close to zero, they differ on the sign of 1 (the shift of (+1/0) from the valence band), and their range is a median 7% of the largest size. They differ on the order of the charges' volumes.", "series_in_HSE06": {"hydrostatic_pressure": {"volume_change_%": [-1.5, 0.0, 1.5], "pressure_GPa": [3.99, 0.0, -3.74], "band_gap_eV": [8.369, 8.17, 7.973], "charge_+1": {"change_in_formation_energy_meV": [522, 0, -511], "the_same_at_the_conduction_band_meV": [721, 0, -708], "mean_distance_from_La_to_its_3_nearest_O_Å": [2.155, 2.166, 2.176], "mean_distance_from_Ga_to_its_4_nearest_O_Å": [1.871, 1.877, 1.883]}, "charge_0": {"change_in_formation_energy_meV": [510, 0, -497], "mean_distance_from_Ga_to_its_6_nearest_O_Å": [1.962, 1.971, 1.98], "mean_distance_from_La_to_its_3_nearest_O_Å": [2.132, 2.141, 2.149]}, "charge_-2": {"change_in_formation_energy_meV": [780, 0, -770], "mean_distance_from_La_to_its_3_nearest_O_Å": [2.138, 2.146, 2.154], "mean_distance_from_Ga_to_its_3_nearest_O_Å": [2.119, 2.131, 2.142]}, "(+1/0)_between_different_centres_above_the_valence_band_eV": [0.832, 0.844, 0.858], "(0/-2)_between_different_centres_above_the_valence_band_eV": [7.471, 7.335, 7.199]}, "biaxial_strain_on_(0 0 1)": {"strain_%": [-2.0, -1.0, 0.0, 1.0, 2.0], "stress_GPa": [-13.01, -6.29, 0.0, 5.88, 11.37], "volume_change_per_unit_strain": 1.52, "band_gap_eV": [8.594, 8.408, 8.17, 7.843, 7.519], "rise_of_the_valence_top_beyond_its_mean_slope_meV": [222, 88, 0, -2, -6], "charge_+1": {"change_in_formation_energy_meV": [1401, 667, 0, -564, -1118], "the_same_at_the_conduction_band_meV": [1825, 905, 0, -891, -1769], "mean_distance_from_La_to_its_3_nearest_O_Å": [2.138, 2.152, 2.166, 2.18, 2.195], "mean_distance_from_Ga_to_its_4_nearest_O_Å": [1.86, 1.868, 1.877, 1.886, 1.893]}, "charge_0": {"change_in_formation_energy_meV": [1438, 706, 0, -681, -1337], "mean_distance_from_Ga_to_its_6_nearest_O_Å": [1.951, 1.961, 1.971, 1.982, 1.992], "mean_distance_from_La_to_its_3_nearest_O_Å": [2.115, 2.128, 2.141, 2.154, 2.167]}, "charge_-2": {"change_in_formation_energy_meV": [1761, 1060, 0, -1245, -2458], "mean_distance_from_La_to_its_3_nearest_O_Å": [2.161, 2.153, 2.146, 2.158, 2.171], "mean_distance_from_Ga_to_its_3_nearest_O_Å": [1.961, 2.066, 2.131, 2.148, 2.166]}, "(+1/0)_between_different_centres_above_the_valence_band_eV": [0.881, 0.883, 0.844, 0.727, 0.625], "(0/-2)_between_different_centres_above_the_valence_band_eV": [7.497, 7.512, 7.335, 7.053, 6.775]}, "uniaxial_stress_along_[1 0 0]_unless_another_is_named": {"strain_%": [-1.0, 0.0, 1.0], "stress_GPa": [-4.3, 0.0, 4.23], "volume_change_per_unit_strain": 0.53, "band_gap_eV": [8.242, 8.17, 8.053], "rise_of_the_valence_top_beyond_its_mean_slope_meV": [40, 0, 0], "charge_+1": {"direction": ["[1 0 0]", null, "[1 1 0]"], "change_in_formation_energy_meV": [210, 0, -239], "the_same_at_the_conduction_band_meV": [282, 0, -356], "mean_distance_from_La_to_its_3_nearest_O_Å": [2.162, 2.166, 2.171], "mean_distance_from_Ga_to_its_4_nearest_O_Å": [1.874, 1.877, 1.879]}, "charge_0": {"direction": ["[1 1 0]", null, "[1 0 0]"], "change_in_formation_energy_meV": [242, 0, -245], "mean_distance_from_Ga_to_its_6_nearest_O_Å": [1.968, 1.971, 1.975], "mean_distance_from_La_to_its_3_nearest_O_Å": [2.136, 2.141, 2.145]}, "charge_-2": {"direction": ["[1 0 0]", null, "[1 1 0]"], "change_in_formation_energy_meV": [280, 0, -497], "mean_distance_from_La_to_its_3_nearest_O_Å": [2.156, 2.146, 2.153], "mean_distance_from_Ga_to_its_3_nearest_O_Å": [2.102, 2.131, 2.135]}, "(+1/0)_between_different_centres_above_the_valence_band_eV": [0.876, 0.844, 0.838], "(0/-2)_between_different_centres_above_the_valence_band_eV": [7.354, 7.335, 7.209]}}, "run_times": ["HSE06 relaxation and search for lower states of the perfect supercell, in the DFT code (190 atoms): 35 s on one H200.", "HSE06 relaxation and search for lower states, in the DFT code, 4 runs (190 atoms): 30 to 45 s each on one H100.", "HSE06 relaxations and searches for lower states under strain of the perfect supercell, in the DFT code (190 atoms): 43 s on one H100.", "HSE06 relaxations and searches for lower states under strain of the perfect supercell, in the DFT code, 3 runs (190 atoms): 38 to 74 s each on one H200.", "HSE06 relaxations and searches for lower states under strain, in the DFT code, 3 runs (190 atoms): 164 to 196 s each on one H100.", "DD-r²SCAN relaxation and search for lower states of the perfect supercell, in the DFT code (190 atoms): 36 s on one H200.", "DD-r²SCAN relaxation and search for lower states, in the DFT code, 3 runs (190 atoms): 36 to 48 s each on one H100.", "r²SCAN relaxation and search for lower states of the perfect supercell, in the DFT code (190 atoms): 118 s on 8 vCPUs (AMD EPYC).", "r²SCAN relaxation and search for lower states, in the DFT code, 3 runs (190 atoms): 144 to 379 s each on 8 vCPUs (AMD EPYC 9755)."]}